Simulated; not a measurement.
{"formula": "Ba2PdCmO6", "space_group": "Fm-3m", "property": "band gap", "method": {"name": "HSE06, without phonons or spin–orbit coupling", "program": "dft"}, "notes": ["HSE06 exaggerates a metal's splitting of the spins, and can make a half-metal of one that really has no such gap, or no moments.", "The calculation keeps the crystal's symmetry, so it could miss a gap that needs orbitals or charges to order, or atoms to pair.", "Spin–orbit coupling, which is left out, can open a gap in a partly filled 4d or 5d shell.", "The remaining notes are on the crystal's structure and ground state.", "Nearly all the compounds of Cm from which the hull is built are copies of like elements' compounds, so a missing competing phase is likelier than usual.", "Without a U, r²SCAN can turn an insulating oxide or halide with moments into a metal.", "r²SCAN can choose the wrong magnetic order in a metal."], "caution": "Some of these results are doubtful; see the notes after them.", "structure": {"cell": {"a": 8.382}, "sites": [["Ba", "8c", 0.25, 0.25, 0.25], ["Pd", "4a", 0, 0, 0], ["Cm", "4b", 0.5, 0.5, 0.5], ["O", "24e", 0.2403, 0, 0]], "relaxed_in": "r²SCAN", "starting_structure": "a guess, made by putting other elements into another crystal's structure, with its cell estimated from like compounds, by learned potentials and a fit to DFT's volumes"}, "values": {"band_gap_eV": 0.0, "gap_of_one_spin_eV": 3.67}, "ground_state": {"method": "r²SCAN", "program": "dft", "energy_above_hull_meV_per_atom": 9, "band_gap_eV": 0.0, "band_gap_with_spin_orbit_eV": 0.0, "magnetic_order": "ferromagnetic"}, "notes_on_the_results": {"notes": ["It is a half-metal in HSE06: the minority spin has a gap of 3.67 eV, with the Fermi level about 0.8 eV above the gap's lower edge.", "In r²SCAN it is a half-metal too."], "on_the_method": {"known_error": "In our tests HSE06 and r²SCAN disagreed on which magnets are half-metals, as on Co₂MnSi and Co₂FeSi, and we have no test of one spin's gap against measurement."}}, "run_times": {"this_property": ["HSE06 single point with band energies, 4 runs (10 atoms, 5×5×5 k-mesh, bands at 7 k-points, spin-polarised): 3.1 to 5.1 min each on 16 vCPUs (Intel Xeon), summing to 16 min.", "PBEsol+U single point, 3 runs (10 atoms, 16 k-points, spin-polarised): 6 s each on 4 vCPUs (Intel Xeon), summing to 18 s.", "PBEsol+U search for the lowest filling of the orbitals (10 atoms, 16 k-points, spin-polarised, light settings): 22 s on 4 vCPUs (Intel Xeon).", "Together these used 4.4 vCPU-hours."]}}